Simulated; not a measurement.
{"formula": "Ba2Mn2P2N", "space_group": "C2/m", "property": "Bader charges", "method": {"name": "r²SCAN, with Bader's analysis of the density", "program": "our DFT code", "known_error": "In our tests on over 100 crystals, our DFT code's and VASP's mean charges of an element differed by 0.01 e in the median, and by about 0.3 e at most, in perchlorates, where our DFT code's match a calculation with all the electrons."}, "notes": ["A Bader charge is not an oxidation state: in a salt it's usually smaller, and in an alloy it also counts how the atoms share the space.", "Our own script averages the atoms' charges, and gives any maximum of the density on a bond between two like atoms of a non-metal or metalloid to those atoms.", "Electrons between the atoms, as in an electride, count as an atom's unless the density has a maximum there.", "The remaining notes are on the crystal's structure and ground state.", "r²SCAN can give a metal moments that are too large, or that the real one lacks, and can choose the wrong order."], "structure": {"cell": {"a": 11.709, "b": 3.996, "c": 7.532, "beta": 122.07}, "sites": [["Ba", "4i", 0.4461, 0, 0.6933], ["Mn", "4i", 0.1809, 0, 0.0683], ["P", "4i", 0.1953, 0, 0.7544], ["N", "2a", 0, 0, 0]], "relaxed_in": "r²SCAN", "starting_structure": "a guess, made by putting other elements into a known structure and scaling its cell"}, "values": {"mean_charges_e": {"Ba": 1.33, "Mn": 0.93, "P": -1.46, "N": -1.6}, "mean_basin_volumes_Å3": {"Ba": 25.8, "Mn": 12.6, "P": 28.6, "N": 15.4}}, "ground_state": {"method": "r²SCAN", "program": "our DFT code", "energy_above_hull_meV_per_atom": 0, "magnetic_order": "antiferromagnetic"}, "run_times": {"this_property": ["Our DFT code, r²SCAN single point with Bader charges (14 atoms, 405 k-points, spin-polarised): 38 s on 16 vCPUs (AMD EPYC)."]}}